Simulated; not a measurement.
{"material": "Fm-3m PtIn₂(111) on I4/m Ga₂Te₅(100)", "family": "metals on semiconductors and insulators", "design": {"substrate": "Ga2Te5", "film": "PtIn2", "fit": 1}, "method": "One abrupt interface between two stoichiometric slabs in vacuum, at 0 K, with the film strained to the substrate. Indices are on the axes of each space group's standard setting. Each crystal was relaxed beforehand in r²SCAN+rVV10 in VASP. The learned potential PET-MAD ranked its faces and endings, and with D3 chose the arrangement, and but for magnetic metals and some other magnets set the film's thinning and inner displacements and each slab's far face, which DFT holds as they are. r²SCAN+rVV10 in our DFT code (PAW, 480 eV, dipole correction) relaxed up to 6 Å on each side of the interface, and the same atoms of each slab alone, for up to three pairs of endings. The values are those of the pair with the highest work of separation less the cost of its two cuts, which is the potential's less what the bare slabs gain in DFT. Band edges are those of the unstrained bulk crystals in HSE06, plus any spin–orbit shift from r²SCAN in VASP, lined up by the atoms' potentials in each slab's middle, and followed to the interface along any field there.", "check_against_measurements": {"summary": "The barriers were compared with published measurements on 249 pairs, whatever face was measured and with a pair's two barriers related by its measured gap, and were 0.45 eV off for electrons and 0.53 for holes (root mean square), with the largest misses on wide gaps. Their differences between two substrates under one metal beat predicting none, though for electrons only narrowly without the gaps of over 5 eV, but those between two metals on one substrate didn't: they were 0.44 eV off against 0.38, though 70% of those measured at 0.2 eV or more had the right sign. The works were compared with those of 62 pairs, mostly from liquid drops on ceramics or glass and then raised by 28% (the median by which the solid metals' calculated surface energies exceed their liquids' measured surface tensions), and were 0.76 J/m² too high on average, most of all on nitrides, SiC and diamond, and their differences were worse than predicting none (1.04 against 0.54 J/m²). The dipole is unchecked. Where two metals' barriers were calculated to differ by 0.65 eV or more, the measured difference was typically a third of that, so a ranking of metals is the calculation's, and may not hold in real contacts. The 25 electron barriers that were calculated at 0.6 eV or less, with 1.5 eV or more for holes, were 0.5 eV too low on average. About a fifth of the library was added after this comparison: most of its magnets, ordered alloys and semimetals, every crystal of over 24 atoms, and those with Pr, Nd or a noble gas. Eleven electron barriers with those metals, seven of them Cr's, were then 0.77 eV off, or 0.43 without Cr on BN, which was 2.2 eV too low. Three more were stopped unfinished.", "properties": {"electron barrier": {"bar": "missed, with an error in a change of substrate of 0.63 eV, against a bar of 0.40 and 1.31 for predicting no change", "least_change_taken_as_resolved": "0.65 eV"}, "hole barrier": {"bar": "missed, with an error in a change of substrate of 0.80 eV, against a bar of 0.40 and 1.71 for predicting no change", "least_change_taken_as_resolved": "0.8 eV"}}, "failed": {"a barrier's change between two metals on one substrate": "an error of 0.44 eV, against a bar of 0.40 and 0.38 for predicting no change", "work of separation": "an error in a change of 1.04 J/m², against a bar of 0.45 and 0.54 for predicting no change"}}, "known_limit": "Against measurements of liquid metals on crystals with a gap, this method's works of separation did worse than predicting no change. They are those of ideal, clean faces, and can be many times the measured ones, above all on diamond, SiC and nitrides.", "warnings": ["Nothing tests how far the two crystals would react in time, or whether this interface could be grown. Other faces, endings or oxygen contents can give very different values."], "caution": "Some of these results are doubtful; see the notes after them.", "substrate": {"formula": "Ga2Te5", "space_group": "I4/m", "lattice_lengths_A": [8.016, 8.016, 6.861], "face": "(100)", "cells_in_the_ending": 1, "outer_planes_before_relaxing": "Te₂, Ga₂Te at 1.5 Å, Te₂ at 2.9 Å", "on_the_relaxed_bare_face": "each element's outermost atom lies at a depth of 0.0 Å for Te and 1.4 Å for Ga", "hse06_gap_eV": 1.5, "r2scan_rvv10_gap_without_spin_orbit_coupling_eV": 1.18, "spin_orbit_coupling_included": true, "bare_ionisation_energy_eV": 5.89, "bare_electron_affinity_eV": 4.4}, "film": {"formula": "PtIn2", "space_group": "Fm-3m", "lattice_lengths_A": [6.387, 6.387, 6.387], "face": "(111)", "cells_in_the_ending": 1, "outer_planes_before_relaxing": "In, Pt at 0.9 Å, In at 1.8 Å", "on_the_relaxed_bare_face": "each element's outermost atom lies at a depth of 0.0 Å for In and 0.8 Å for Pt", "note": "The lattice lengths are the unstrained crystal's, and the bare levels the strained film's.", "bare_work_function_eV": 4.16}, "fit": "6 cells of PtIn₂(111) on 2 of Ga₂Te₅(100), with [1-21] along [010], in 110.0 Å² and 156 atoms; the film is strained by +2.5% and +1.3% in the plane and −2.0% along its normal", "values": {"electron_barrier_eV": 1.14, "hole_barrier_eV": 0.36, "work_of_separation_J_per_m2": 0.79, "shortest_distance_across_A": 2.71, "interface_dipole_eV": -1.37}, "standard_errors": {}, "definitions": {"electron_barrier_eV": "The substrate's conduction edge less the Fermi level.", "hole_barrier_eV": "The Fermi level less the substrate's valence edge.", "work_of_separation_J_per_m2": "The energy to part the interface into two relaxed slabs, with the film still strained.", "shortest_distance_across_A": "The shortest distance between an atom of the substrate and one of the film.", "interface_dipole_eV": "How far joining raises the film's levels against the substrate's, from where a common vacuum level puts them."}, "search": ["the learned potential PET-MAD, with D3's dispersion, relaxed 32 placings, and has a work of separation of 0.77 J/m² for this one", "Ga₂Te₅ ends, before relaxing and in one cell of its face, in Te₂, Ga₂Te at 1.5 Å, Te₂ at 2.9 Å", "PtIn₂ ends, before relaxing and in one cell of its face, in In, Pt at 0.9 Å, In at 1.8 Å"], "other_endings": [], "bonding": "shortest distance across 2.71 Å (Pt–Te, the film's atom first); contacts within 1.17 times their covalent radii and 0.7 Å of both atoms' shortest: Pt–Te 1.8 per nm² at 2.71–2.73 Å, In–Te 5.5 per nm² at 2.80–3.00 Å", "structure": {"cell_A": [[0.0, 8.016, 0.0], [-13.723, 0.0, 0.0], [0.0, 0.0, 51.2]], "symbols": "Te Te Ga Ga Te Te Te Te Te Ga Ga Te Te Te Te Te Ga Ga Te Te Te Te Te Ga Ga Te Te Te Te Te Ga Ga Te Te Te Te Te Ga Ga Te Te Te Te Te Ga Ga Te Te Te Te Te Ga Ga Te Te Te Te Te Ga Ga Te Te Te Te Te Ga Ga Te Te Te Te Te Ga Ga Te Te Te Te Te Ga Ga Te Te Te In Pt In In Pt In In Pt In In Pt In In Pt In In Pt In In Pt In In Pt In In Pt In In Pt In In Pt In In Pt In In Pt In In Pt In In Pt In In Pt In In Pt In In Pt In In Pt In In Pt In In Pt In In Pt In In Pt In In Pt In", "substrate_atoms": 84, "positions_from_the_learned_potential_A": [[-3.43, 1.29, 6.97], [-6.86, 6.47, 6.89], [-5.19, 7.83, 8.3], [-1.67, 7.83, 8.3], [-3.43, 3.82, 8.58], [-0.0, 1.38, 9.69], [-3.43, 6.61, 9.9], [-6.86, 5.33, 10.85], [-3.43, 2.45, 10.99], [-1.72, 4.01, 12.34], [-5.15, 4.01, 12.34], [-6.86, 0.0, 12.34], [-3.43, 5.49, 13.7], [-6.86, 2.64, 13.82], [-3.43, 1.36, 14.86], [-6.86, 6.53, 14.98], [-5.15, 0.0, 16.34], [-1.72, 0.0, 16.34], [-3.43, 4.01, 16.34], [-6.86, 1.48, 17.71], [-3.43, 6.65, 17.83], [-6.86, 5.37, 18.87], [-3.43, 2.52, 18.99], [-1.72, 4.01, 20.35], [-5.15, 4.01, 20.35], [-6.86, 0.0, 20.35], [-3.43, 5.49, 21.72], [-6.86, 2.64, 21.84], [-3.43, 1.36, 22.87], [-6.86, 6.53, 23.0], [-5.15, 0.0, 24.36], [-1.72, 0.0, 24.36], [-3.43, 4.01, 24.36], [-6.86, 1.45, 25.7], [-3.43, 6.65, 25.84], [-6.86, 5.37, 26.94], [-3.4, 2.43, 27.0], [-1.67, 4.03, 28.24], [-5.11, 3.93, 28.25], [-6.86, 7.76, 28.73], [-3.5, 5.41, 29.72], [-6.87, 2.53, 29.82], [-10.29, 1.29, 6.97], [-0.0, 6.47, 6.89], [-12.05, 7.83, 8.3], [-8.53, 7.83, 8.3], [-10.29, 3.82, 8.58], [-6.86, 1.38, 9.69], [-10.29, 6.61, 9.9], [-0.0, 5.33, 10.85], [-10.29, 2.45, 10.99], [-8.58, 4.01, 12.34], [-12.01, 4.01, 12.34], [0.0, 0.0, 12.34], [-10.29, 5.49, 13.7], [0.0, 2.64, 13.82], [-10.29, 1.36, 14.86], [0.0, 6.53, 14.98], [-12.01, 0.0, 16.34], [-8.58, 0.0, 16.34], [-10.29, 4.01, 16.34], [0.0, 1.48, 17.71], [-10.29, 6.65, 17.83], [0.0, 5.37, 18.87], [-10.29, 2.52, 18.99], [-8.58, 4.01, 20.35], [-12.01, 4.01, 20.35], [0.0, 0.0, 20.35], [-10.29, 5.49, 21.72], [0.0, 2.64, 21.84], [-10.29, 1.36, 22.87], [0.0, 6.53, 23.0], [-12.01, 0.0, 24.36], [-8.58, 0.0, 24.36], [-10.29, 4.01, 24.36], [-0.0, 1.4, 25.73], [-10.29, 6.65, 25.84], [-13.72, 5.46, 26.86], [-10.32, 2.44, 27.0], [-8.62, 3.95, 28.26], [-12.05, 4.03, 28.25], [-0.01, 6.86, 30.25], [-10.23, 5.43, 29.72], [-0.0, 2.44, 29.54], [-0.01, 1.01, 44.31], [-0.01, 6.36, 43.54], [-2.3, 7.7, 42.7], [-0.02, 6.35, 40.8], [-2.31, 7.69, 39.95], [-0.02, 1.02, 39.09], [-2.31, 7.68, 37.2], [-0.02, 1.02, 36.4], [-0.02, 6.35, 35.56], [-0.02, 0.97, 33.69], [-0.02, 6.25, 32.89], [-2.27, 7.74, 31.95], [-4.59, 1.01, 44.31], [-4.59, 6.36, 43.54], [-6.88, 7.7, 42.7], [-4.59, 6.35, 40.8], [-6.88, 7.69, 39.95], [-4.6, 1.02, 39.09], [-6.88, 7.68, 37.2], [-4.62, 1.01, 36.3], [-4.6, 6.37, 35.48], [-4.71, 0.98, 33.52], [-4.56, 6.37, 32.74], [-6.88, 7.49, 31.63], [-2.3, 5.02, 44.31], [-2.3, 2.35, 43.54], [-4.59, 3.69, 42.7], [-2.31, 2.34, 40.8], [-4.6, 3.68, 39.95], [-2.31, 5.02, 39.09], [-4.6, 3.68, 37.2], [-2.33, 5.01, 36.4], [-2.32, 2.34, 35.58], [-2.31, 4.99, 33.69], [-2.33, 2.29, 32.9], [-4.45, 3.7, 31.95], [-9.16, 1.01, 44.31], [-9.16, 6.36, 43.54], [-11.45, 7.7, 42.7], [-9.17, 6.35, 40.8], [-11.46, 7.69, 39.95], [-9.17, 1.02, 39.09], [-11.46, 7.68, 37.2], [-9.14, 1.01, 36.3], [-9.16, 6.37, 35.47], [-9.05, 0.98, 33.52], [-9.21, 6.37, 32.74], [-11.49, 7.74, 31.95], [-6.88, 5.02, 44.31], [-6.87, 2.35, 43.54], [-9.16, 3.69, 42.7], [-6.88, 2.34, 40.8], [-9.17, 3.68, 39.95], [-6.88, 5.02, 39.09], [-9.17, 3.68, 37.2], [-6.88, 5.01, 36.31], [-6.88, 2.38, 35.34], [-6.88, 5.05, 33.54], [-6.88, 2.43, 32.52], [-9.31, 3.69, 31.95], [-11.45, 5.02, 44.31], [-11.45, 2.35, 43.54], [-0.01, 3.69, 42.7], [-11.45, 2.34, 40.8], [-0.02, 3.68, 39.95], [-11.46, 5.02, 39.09], [-0.02, 3.68, 37.2], [-11.44, 5.01, 36.4], [-11.44, 2.34, 35.58], [-11.45, 4.99, 33.68], [-11.44, 2.29, 32.9], [-0.02, 3.64, 32.07]], "relaxed_positions_A": [[-3.43, 1.29, 6.97], [-6.86, 6.47, 6.89], [-5.19, 7.83, 8.3], [-1.67, 7.83, 8.3], [-3.43, 3.82, 8.58], [-0.0, 1.38, 9.69], [-3.43, 6.61, 9.9], [-6.86, 5.33, 10.85], [-3.43, 2.45, 10.99], [-1.72, 4.01, 12.34], [-5.15, 4.01, 12.34], [-6.86, 0.0, 12.34], [-3.43, 5.49, 13.7], [-6.86, 2.64, 13.82], [-3.43, 1.36, 14.86], [-6.86, 6.53, 14.98], [-5.15, 0.0, 16.34], [-1.72, 0.0, 16.34], [-3.43, 4.01, 16.34], [-6.86, 1.48, 17.71], [-3.43, 6.65, 17.83], [-6.86, 5.37, 18.87], [-3.43, 2.52, 18.99], [-1.72, 4.01, 20.35], [-5.15, 4.01, 20.35], [-6.86, 0.0, 20.35], [-3.43, 5.49, 21.72], [-6.86, 2.64, 21.84], [-3.43, 1.36, 22.87], [-6.86, 6.53, 23.0], [-5.15, 0.0, 24.36], [-1.72, 0.0, 24.36], [-3.43, 4.01, 24.36], [-6.86, 1.48, 25.68], [-3.44, 6.65, 25.85], [-6.86, 5.34, 26.92], [-3.39, 2.42, 26.99], [-1.68, 4.0, 28.25], [-5.13, 3.9, 28.23], [-6.86, 7.75, 28.72], [-3.52, 5.36, 29.72], [-6.87, 2.51, 29.8], [-10.29, 1.29, 6.97], [-0.0, 6.47, 6.89], [-12.05, 7.83, 8.3], [-8.53, 7.83, 8.3], [-10.29, 3.82, 8.58], [-6.86, 1.38, 9.69], [-10.29, 6.61, 9.9], [-0.0, 5.33, 10.85], [-10.29, 2.45, 10.99], [-8.58, 4.01, 12.34], [-12.01, 4.01, 12.34], [0.0, 0.0, 12.34], [-10.29, 5.49, 13.7], [0.0, 2.64, 13.82], [-10.29, 1.36, 14.86], [0.0, 6.53, 14.98], [-12.01, 0.0, 16.34], [-8.58, 0.0, 16.34], [-10.29, 4.01, 16.34], [0.0, 1.48, 17.71], [-10.29, 6.65, 17.83], [0.0, 5.37, 18.87], [-10.29, 2.52, 18.99], [-8.58, 4.01, 20.35], [-12.01, 4.01, 20.35], [0.0, 0.0, 20.35], [-10.29, 5.49, 21.72], [0.0, 2.64, 21.84], [-10.29, 1.36, 22.87], [0.0, 6.53, 23.0], [-12.01, 0.0, 24.36], [-8.58, 0.0, 24.36], [-10.29, 4.01, 24.36], [-0.0, 1.42, 25.71], [-10.28, 6.65, 25.85], [-13.72, 5.45, 26.9], [-10.33, 2.42, 26.99], [-8.6, 3.91, 28.23], [-12.04, 4.0, 28.25], [-0.01, 6.8, 30.23], [-10.2, 5.37, 29.72], [-0.0, 2.44, 29.59], [-0.01, 1.0, 44.32], [-0.01, 6.34, 43.55], [-2.3, 7.68, 42.7], [-0.02, 6.33, 40.81], [-2.31, 7.68, 39.96], [-0.02, 1.0, 39.09], [-2.31, 7.67, 37.21], [-0.02, 1.02, 36.41], [-0.02, 6.37, 35.57], [-0.02, 0.98, 33.71], [-0.02, 6.3, 32.9], [-2.28, 7.76, 31.94], [-4.59, 1.0, 44.32], [-4.59, 6.34, 43.55], [-6.87, 7.68, 42.7], [-4.59, 6.33, 40.81], [-6.88, 7.68, 39.96], [-4.59, 1.0, 39.09], [-6.88, 7.67, 37.21], [-4.61, 1.0, 36.3], [-4.6, 6.36, 35.5], [-4.7, 1.01, 33.54], [-4.56, 6.39, 32.77], [-6.88, 7.5, 31.65], [-2.3, 5.0, 44.32], [-2.3, 2.33, 43.55], [-4.59, 3.68, 42.7], [-2.3, 2.33, 40.81], [-4.59, 3.67, 39.96], [-2.31, 5.01, 39.09], [-4.59, 3.66, 37.21], [-2.32, 5.01, 36.39], [-2.33, 2.35, 35.59], [-2.3, 5.02, 33.7], [-2.31, 2.32, 32.9], [-4.45, 3.72, 31.99], [-9.16, 1.0, 44.32], [-9.16, 6.34, 43.55], [-11.45, 7.68, 42.7], [-9.16, 6.33, 40.81], [-11.46, 7.68, 39.96], [-9.17, 1.0, 39.09], [-11.46, 7.67, 37.21], [-9.15, 1.0, 36.3], [-9.16, 6.36, 35.5], [-9.05, 1.01, 33.54], [-9.2, 6.39, 32.76], [-11.48, 7.76, 31.95], [-6.87, 5.0, 44.32], [-6.87, 2.33, 43.55], [-9.16, 3.68, 42.7], [-6.88, 2.33, 40.81], [-9.17, 3.67, 39.96], [-6.88, 5.01, 39.09], [-9.17, 3.66, 37.21], [-6.88, 4.99, 36.32], [-6.88, 2.38, 35.37], [-6.88, 5.06, 33.57], [-6.88, 2.45, 32.52], [-9.31, 3.71, 31.99], [-11.45, 5.0, 44.32], [-11.45, 2.33, 43.55], [-0.01, 3.68, 42.7], [-11.45, 2.33, 40.81], [-0.02, 3.67, 39.96], [-11.46, 5.01, 39.09], [-0.02, 3.66, 37.21], [-11.44, 5.01, 36.39], [-11.43, 2.35, 35.59], [-11.46, 5.02, 33.7], [-11.45, 2.32, 32.9], [-0.02, 3.68, 32.09]], "largest_force_eV_per_A": 0.031}, "notes_on_the_results": {"warnings": ["The joined cell has rearranged, moving an atom of Te in Ga₂Te₅ by 2.2 Å, and another search could end elsewhere."]}, "run_times": ["structure search with the learned potential PET-MAD and D3 (156 atoms): 214 s on 16 vCPUs (Intel Xeon).", "r²SCAN+rVV10 potentials and edges of a bulk crystal in our DFT code (7 atoms): 7 s on 16 vCPUs (Intel Xeon).", "HSE06 band edges of a bulk crystal in our DFT code (7 atoms): 8 s on 16 vCPUs (AMD EPYC).", "r²SCAN+rVV10 relaxation of a slab in our DFT code, 3 runs (72 to 156 atoms): 73 to 506 s each on 16 vCPUs (AMD EPYC, Intel Xeon).", "r²SCAN+rVV10 single point of a slab in our DFT code, 3 runs (72 to 156 atoms): 57 to 463 s each on 16 vCPUs (AMD EPYC, Intel Xeon)."]}